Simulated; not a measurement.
{"subject": "Diffusion of the Si interstitial along the coincidence interface of Si-terminated CoSi2(111) with Ta-terminated WC-type TaN(0001)", "series": ["Interstitials diffusing along the coincidence interface of Si-terminated CoSi2(111) with Ta-terminated WC-type TaN(0001), in which the moving element changes", "Diffusion of the Si interstitial along interfaces of CoSi2 (fluorite), in which the liner or cap changes"], "method": "Plane-wave PAW r²SCAN, at a cutoff of 510 eV, with no spin–orbit coupling, zero-point energy, tunnelling or entropy. The periodic cell has 189 sites and one defect, 9.9 Å from its images. Its size is fixed, as are the atoms at its second interface, 15.5 Å away through the CoSi2 and 11.0 Å on the other side. The perfect crystal's cell has 96 sites, and meshes that are about as dense. The perfect crystal's lowest form was also relaxed in r²SCAN in a cell of 324 sites. That changes its lowest energy by -0.23 eV in r²SCAN, and the segregation energies count from there. PBEsol and RPBE take r²SCAN's change. The perfect crystal's barriers are still the smaller cell's. A learned potential proposed the defect's forms and the hops between them, some of several atoms at once, from 4.5 Å into the CoSi2, where heights are negative, to 1.0 Å beyond the interface. An optimiser of ours then relaxed on r²SCAN's forces the forms that might be lowest, and the forms and saddles of the lowest routes, aiming at 0.03 eV/Å, on 4 k-points and with a Gaussian smearing of 0.25 eV. Those runs had no spin. Hops in which atoms pass from site to site in a ring round the cell, or that take an antisite about half its width from the rest of the defect, were left out. Each relaxed hop was traced from end to end, in steps that move no atom by more than about 1 Å, so a short one may have no points but its ends and its top. No frequencies were calculated. Each energy is a single point on 24 k-points, with a search for lower electronic states, extrapolated from a smearing of 0.15 eV. There the program solves a few k-points and interpolates to the rest, and the search's trials take a coarser mesh. The other methods are such single points on r²SCAN's deciding structures, on 24 k-points, scaled to their own volume of CoSi2: PBEsol (480 eV, lengths × 0.9993) and RPBE (480 eV, lengths × 1.0144). Lengths, charges and moments are r²SCAN's. A route is a chain of hops that carries the defect on without end, at least partly along the named direction, and its migration barrier is its highest point over that defect's lowest form. Forms with Si on the other element's site, beside an extra atom of that, were sought too, and a barrier counts from one if it's lowest. Hops to them weren't sought systematically, though any that turned up count, and that atom wasn't followed away. The clean interface has the crystal's composition, and a strongly bound defect may mean that a real one doesn't. Each migration barrier counts from the lowest state in its own cell, so where the interface binds the mover it can have a higher one than the crystal and still carry more.", "known_errors": "In random cases without a gap, a second search, twice as hard and on another potential, changed the easiest direction's value by 0.03 eV on average (2% of the mean value), and by over 0.1 eV in 4 of 32, and the other direction's by 0.02 eV on average (1% of the mean value), and by over 0.1 eV in 3 of 32. In tests, mostly of metals' grain boundaries, a new search in a cell of about twice the area changed the easiest direction's value by 0.15 eV on average (8% of the mean value), and by over 0.1 eV in 7 of 12, and the other direction's by 0.13 eV on average (6% of the mean value), and by over 0.1 eV in 3 of 11. One ordered boundary or interface at 0 K isn't a real one, which is more disordered and has many routes. ", "lab_check": "This sort missed its lab check, of activation energies along wires' interfaces. Differences between liners or caps were off by 0.39 eV, or 128% of their measured size. Real liners and caps are often amorphous, and ours are crystals.", "clean_interface": {"method": "r²SCAN", "surface_cells_of_wire_and_partner": [7, 12], "angle_between_their_shortest_lattice_vectors_deg": 10.9, "wire_strain_percent": 0, "partner_principal_strains_percent": [-2.2, -2.2], "wire_thickness_A": 15.5, "partner_thickness_A": 11.0, "wire_atoms_in_a_full_layer": 21, "wire_atoms_added_at_the_interface": 0, "wires_outer_layers": [{"atoms": 21, "spacing_from_the_partners_first_layer_A": 2.78}], "pairs_across_the_interface": {"Co-N": {"shortest_A": 3.96}, "Co-Ta": {"shortest_A": 2.75, "within_3.55_A": {"pairs_per_nm2": 21.0, "mean_A": 3.06}}, "Si-N": {"shortest_A": 3.57}, "Si-Ta": {"shortest_A": 2.42, "within_3.37_A": {"pairs_per_nm2": 25.7, "mean_A": 2.79}}}, "a_layer_of_the_wire": "It has 3 planes, over which its values are means. The outermost plane is 2.15 Å from the partner's first layer.", "work_of_separation_J_m2": 3.88, "work_of_parting_one_layer_within_the_wire_J_m2": 2.96, "found_by": "learned potentials' searches over translations and the number of the wire's formula units, with the lowest forms relaxed in r²SCAN. The orientation and termination were chosen, and the interface was kept sharp."}, "doubts": ["Some of these results are doubtful; see the notes after them."], "in_the_perfect_crystal": [{"defect": "the Si interstitial", "searched": {"PET-MAD": {"starts": 61, "forms": 1, "paths": 4}, "r²SCAN": {"forms": 4, "paths": 1}}, "forms": [{"form": "A", "antisites": ["Si on Co"], "atoms_between_sites": ["Co"], "Si_atom_farthest_off_a_site": {"neighbours_A": {"Si": [2.44, 2.45, 2.45, 2.45, 2.45, 2.46, 2.46, 2.46]}, "next_atom_beyond_those_A": 3.72, "Voronoi_volume_A3": 12.7, "from_the_nearest_Si_site_A": 2.3, "Bader_charge_e": -0.79}, "host_atoms_well_off_their_sites": 2, "over_the_lowest_form_eV": {"r²SCAN": 0.0}}, {"form": "B", "antisites": ["Si on Co"], "atoms_between_sites": ["Co"], "Si_atom_farthest_off_a_site": {"neighbours_A": {"Co": [2.23], "Si": [2.41, 2.41, 2.41, 2.42, 2.58, 2.58, 2.59, 2.59]}, "next_atom_beyond_those_A": 3.72, "Voronoi_volume_A3": 12.5, "from_the_nearest_Si_site_A": 2.28, "Bader_charge_e": -0.43}, "host_atoms_well_off_their_sites": 2, "over_the_lowest_form_eV": {"r²SCAN": 0.09}}, {"form": "C", "atoms_between_sites": ["Si"], "Si_atom_farthest_off_a_site": {"neighbours_A": {"Si": [2.47, 2.47, 2.47, 2.47, 2.47, 2.48, 2.48, 2.48], "Co": [2.54, 2.54, 2.54, 2.54, 2.54, 2.55]}, "next_atom_beyond_those_A": 4.4, "Voronoi_volume_A3": 10.5, "from_the_nearest_Si_site_A": 2.3, "Bader_charge_e": 0.46}, "host_atoms_well_off_their_sites": 1, "over_the_lowest_form_eV": {"r²SCAN": 0.97}}], "main_hops": [{"hop": 1, "between_forms": ["C", "C"], "atoms_that_move_A": [["Si", 2.25], ["Si", 2.25]], "Si_at_the_top": {"neighbours_A": {"Co": [2.12, 2.23, 2.23], "Si": [2.2, 2.3, 2.3]}, "next_atom_beyond_those_A": 2.6, "Voronoi_volume_A3": 11.8}, "top_over_its_two_ends_eV": {"r²SCAN": [2.06, 2.06]}, "top_over_the_lowest_form_eV": {"r²SCAN": 3.03}}], "lowest_route_in_any_direction": {"hops_in_a_repeat": 1, "repeat_A": 3.76, "highest_hop": 1, "migration_barrier_eV": {"r²SCAN": 3.03, "PBEsol": 2.79, "RPBE": 2.61}}}], "at_the_interface": [{"defect": "the Si interstitial", "searched": {"PET-MAD": {"starts": 379, "forms": 55, "paths": 329}, "r²SCAN": {"forms": 14, "paths": 6, "further_tops_looked_at": 15}}, "forms": [{"form": "A", "atoms_between_sites": ["Co", "Si", "Si"], "Si_atom_farthest_off_a_site": {"height_A": -0.97, "neighbours_A": {"Co": [2.16], "Si": [2.34, 2.41, 2.57, 2.57], "Ta": [2.57, 2.74]}, "next_atom_beyond_those_A": 3.08, "Voronoi_volume_A3": 14.2, "from_the_nearest_Si_site_A": 1.87, "Bader_charge_e": 0.04}, "host_atoms_well_off_their_sites": 3, "over_the_lowest_form_eV": {"r²SCAN": 0.0}}, {"form": "B", "atoms_between_sites": ["Si"], "Si_atom_farthest_off_a_site": {"height_A": -0.64, "neighbours_A": {"Si": [2.2, 2.42, 2.51, 2.62], "Co": [2.22, 2.33, 2.35], "Ta": [2.46, 2.52, 2.57]}, "next_atom_beyond_those_A": 3.31, "Voronoi_volume_A3": 10.9, "from_the_nearest_Si_site_A": 1.79}, "host_atoms_well_off_their_sites": 1, "over_the_lowest_form_eV": {"r²SCAN": 0.06}}, {"form": "C", "atoms_between_sites": ["Co", "Si", "Si"], "Si_atom_farthest_off_a_site": {"height_A": -0.86, "neighbours_A": {"Co": [2.27], "Si": [2.46, 2.49, 2.57, 2.76, 2.81], "Ta": [2.59, 2.6, 2.79]}, "next_atom_beyond_those_A": 3.19, "Voronoi_volume_A3": 14.7, "from_the_nearest_Si_site_A": 1.71, "Bader_charge_e": -0.01}, "host_atoms_well_off_their_sites": 3, "over_the_lowest_form_eV": {"r²SCAN": 0.15}}, {"form": "D", "antisites": ["Si on Co"], "atoms_between_sites": ["Co", "Co", "Si"], "Si_atom_farthest_off_a_site": {"height_A": -0.98, "neighbours_A": {"Co": [2.16], "Si": [2.36, 2.37, 2.54, 2.57], "Ta": [2.6, 2.71]}, "next_atom_beyond_those_A": 2.96, "Voronoi_volume_A3": 13.9, "from_the_nearest_Si_site_A": 1.8, "Bader_charge_e": 0.01}, "host_atoms_well_off_their_sites": 3, "over_the_lowest_form_eV": {"r²SCAN": 0.2}}, {"form": "E", "atoms_between_sites": ["Si", "Si"], "Si_atom_farthest_off_a_site": {"height_A": -0.64, "neighbours_A": {"Si": [2.2, 2.4, 2.5, 2.66], "Co": [2.21, 2.3, 2.38], "Ta": [2.45, 2.49, 2.61]}, "next_atom_beyond_those_A": 3.32, "Voronoi_volume_A3": 10.9, "from_the_nearest_Si_site_A": 1.6}, "host_atoms_well_off_their_sites": 2, "over_the_lowest_form_eV": {"r²SCAN": 0.26}}, {"form": "F", "atoms_between_sites": ["Co", "Si", "Si"], "Si_atom_farthest_off_a_site": {"height_A": -0.9, "neighbours_A": {"Co": [2.12], "Si": [2.3, 2.33, 2.5], "Ta": [2.59, 2.62]}, "next_atom_beyond_those_A": 2.95, "Voronoi_volume_A3": 14.3, "from_the_nearest_Si_site_A": 1.92, "Bader_charge_e": 0.16}, "host_atoms_well_off_their_sites": 3, "over_the_lowest_form_eV": {"r²SCAN": 0.27}}, {"form": "G", "antisites": ["Si on Co"], "atoms_between_sites": ["Co"], "Si_atom_farthest_off_a_site": {"height_A": -0.92, "neighbours_A": {"Si": [2.42, 2.44, 2.5, 2.51, 2.6], "Ta": [2.6, 2.63]}, "next_atom_beyond_those_A": 2.93, "Voronoi_volume_A3": 14.6, "from_the_nearest_Si_site_A": 1.9, "Bader_charge_e": -0.25}, "host_atoms_well_off_their_sites": 2, "over_the_lowest_form_eV": {"r²SCAN": 0.3}}, {"form": "H", "atoms_between_sites": ["Si", "Si"], "Si_atom_farthest_off_a_site": {"height_A": -0.65, "neighbours_A": {"Co": [2.2, 2.37, 2.39], "Si": [2.22, 2.37, 2.52, 2.62], "Ta": [2.42, 2.57, 2.58]}, "next_atom_beyond_those_A": 3.32, "Voronoi_volume_A3": 11.0, "from_the_nearest_Si_site_A": 1.9}, "host_atoms_well_off_their_sites": 1, "over_the_lowest_form_eV": {"r²SCAN": 0.32}}, {"form": "I", "atoms_between_sites": ["Si", "Si"], "Si_atom_farthest_off_a_site": {"height_A": -0.68, "neighbours_A": {"Co": [2.21, 2.39, 2.59], "Si": [2.21, 2.31, 2.58, 2.81], "Ta": [2.44, 2.49, 2.79]}, "next_atom_beyond_those_A": 3.3, "Voronoi_volume_A3": 11.6, "from_the_nearest_Si_site_A": 1.59}, "host_atoms_well_off_their_sites": 2, "over_the_lowest_form_eV": {"r²SCAN": 0.43}}, {"form": "J", "atoms_between_sites": ["Co", "Si", "Si"], "Si_atom_farthest_off_a_site": {"height_A": -0.59, "neighbours_A": {"Co": [2.09], "Si": [2.29, 2.37, 2.44, 2.8], "Ta": [2.35, 2.53, 2.61]}, "next_atom_beyond_those_A": 3.12, "Voronoi_volume_A3": 12.8, "from_the_nearest_Si_site_A": 1.54, "Bader_charge_e": -0.15}, "host_atoms_well_off_their_sites": 3, "over_the_lowest_form_eV": {"r²SCAN": 1.13}}, {"form": "K", "atoms_between_sites": ["Si"], "Si_atom_farthest_off_a_site": {"height_A": -0.77, "neighbours_A": {"Co": [2.21, 2.27, 2.49], "Si": [2.22, 2.27, 2.34, 2.35], "Ta": [2.41, 2.55, 2.64]}, "next_atom_beyond_those_A": 3.66, "Voronoi_volume_A3": 10.2, "from_the_nearest_Si_site_A": 1.82, "Bader_charge_e": -0.32}, "host_atoms_well_off_their_sites": 1, "over_the_lowest_form_eV": {"r²SCAN": 1.2}}, {"form": "L", "atoms_between_sites": ["Co", "Si", "Si", "Si"], "Si_atom_farthest_off_a_site": {"height_A": -0.88, "neighbours_A": {"Co": [2.13, 2.53], "Si": [2.28, 2.44, 2.69, 2.74], "Ta": [2.53, 2.59, 2.77]}, "next_atom_beyond_those_A": 3.09, "Voronoi_volume_A3": 13.1, "from_the_nearest_Si_site_A": 1.45, "Bader_charge_e": -0.17}, "host_atoms_well_off_their_sites": 3, "over_the_lowest_form_eV": {"r²SCAN": 1.65}}], "main_hops": [{"hop": 1, "between_forms": ["J", "E"], "atoms_that_move_A": [["Si", 1.53], ["Co", 1.1]], "Si_at_the_top": {"height_A": -0.68, "neighbours_A": {"Co": [2.08], "Si": [2.28, 2.37, 2.45], "Ta": [2.36, 2.55]}, "next_atom_beyond_those_A": 2.84, "Voronoi_volume_A3": 13.0, "Bader_charge_e": 0.03}, "top_over_its_two_ends_eV": {"r²SCAN": [0.3, 1.17]}, "top_over_the_lowest_form_eV": {"r²SCAN": 1.42}}, {"between_forms": ["K", "B"], "atoms_that_move_A": [["Si", 4.04]], "Si_at_the_top": {"height_A": -0.78, "neighbours_A": {"Si": [2.21, 2.42, 2.46, 2.46], "Co": [2.25, 2.33, 2.46], "Ta": [2.42, 2.5]}, "next_atom_beyond_those_A": 3.13, "Voronoi_volume_A3": 11.2}, "top_over_its_two_ends_eV": {"r²SCAN": [0.62, 1.77]}, "top_over_the_lowest_form_eV": {"r²SCAN": 1.83}}, {"hop": 3, "between_forms": ["K", "L"], "atoms_that_move_A": [["Si", 1.61], ["Si", 1.41], ["Co", 1.12], ["Si", 0.87]], "Si_at_the_top": {"height_A": -0.67, "neighbours_A": {"Co": [2.09, 2.28], "Si": [2.31, 2.35, 2.66, 2.82], "Ta": [2.43, 2.55, 2.62]}, "next_atom_beyond_those_A": 3.33, "Voronoi_volume_A3": 12.0, "Bader_charge_e": -0.02}, "top_over_its_two_ends_eV": {"r²SCAN": [0.7, 0.26]}, "top_over_the_lowest_form_eV": {"r²SCAN": 1.91}}, {"hop": 4, "between_forms": ["L", "J"], "atoms_that_move_A": [["Si", 1.73], ["Si", 1.27], ["Co", 0.98], ["Co", 0.97], ["Si", 0.92]], "Si_at_the_top": {"height_A": -0.73, "neighbours_A": {"Co": [2.11], "Si": [2.3, 2.48, 2.53, 2.58], "Ta": [2.48, 2.5]}, "next_atom_beyond_those_A": 2.78, "Voronoi_volume_A3": 13.0, "Bader_charge_e": -0.03}, "top_over_its_two_ends_eV": {"r²SCAN": [0.35, 0.87]}}], "lowest_route_along_[-101]": {"hops_in_a_repeat": 5, "repeat_A": {"[-101]": 9.4, "[1-21]": 3.26}, "highest_hop": 4}, "lowest_route_along_[1-21]": {"hops_in_a_repeat": 5, "repeat_A": {"[-101]": 9.4, "[1-21]": 3.26}, "highest_hop": 4}}], "result": {"in the perfect crystal": {"migration_barrier_eV": {"r²SCAN": 3.03, "PBEsol": 2.79, "RPBE": 2.61}}, "with_the_segregation_energy_counted": {"about": "That difference plus the segregation energy is the change in the activation energy of the flux that this defect carries, while it's dilute and in equilibrium with the perfect crystal. A strongly bound one soon fills its sites, and then gains less. Another defect may carry more."}, "log10_rates": {"about": "The common logarithm of (kT/h) exp(−E/kT), per second, with that migration barrier as E. The prefactor is assumed, and entropies and correlation are left out, so it may be off by a few powers of ten. It's for a defect that is already there.", "at_100_C": {"easiest direction": {"r²SCAN": -14.1, "PBEsol": -12.0, "RPBE": -9.5, "spread": 4.6}, "perfect crystal": {"r²SCAN": -28.0, "PBEsol": -24.8, "RPBE": -22.4, "spread": 5.6}}, "at_400_C": {"easiest direction": {"r²SCAN": -1.8, "PBEsol": -0.6, "RPBE": 0.7, "spread": 2.5}, "perfect crystal": {"r²SCAN": -9.5, "PBEsol": -7.7, "RPBE": -6.4, "spread": 3.1}}}}, "structures": {"of": "the Si interstitial, at the interface, relaxed in r²SCAN", "cell_A": [[9.3964, 3.255, 0.0], [-7.5171, 6.51, 0.0], [-0.1639, 0.9145, 26.5371]], "interface_at_z_A": 13.27, "symbols": "Co Co Co Co Co Co Co N N N N N N N N N N N N Ta Ta Ta Ta Ta Ta Ta Ta Ta Ta Ta Ta Si Si Si Si Si Si Si Si Si Si Si Si Si Si Co Co Co Co Co Co Co Co Co Co Co Co Co Co Co Co Co Co Co Co Co Co Co Co Co Co Co Co Ta Ta Ta Ta Ta Ta Ta Ta Ta Ta Ta Ta N N N N N N N N N N N N Ta Ta Ta Ta Ta Ta Ta Ta Ta Ta Ta Ta N N N N N N N N N N N N Ta Ta Ta Ta Ta Ta Ta Ta Ta Ta Ta Ta Si Si Si Si Si Si Si Si Si Si Si Si Si Si Si Si Si Si Si Si Si Si Si Si Si Si Si Si Si Si Si Si Si Si Si Si Si Si Si Si Si Si Si Si Si Si Si Si Si Si Si Si Si Si Si Si Si", "lowest_form_A": [[-0.28, 9.35, 25.7], [5.3, 6.03, 25.63], [-5.94, 5.94, 25.7], [-0.35, 2.76, 25.63], [-2.2, 6.02, 25.65], [3.42, 2.76, 26.13], [1.46, 6.03, 25.7], [3.73, 4.38, 21.62], [-0.01, 7.63, 21.68], [0.94, 4.9, 21.61], [1.87, 2.2, 21.62], [-2.83, 8.19, 21.63], [-1.88, 5.46, 21.58], [-0.97, 2.74, 21.58], [-4.71, 6.03, 21.6], [5.61, 6.57, 21.57], [6.53, 3.84, 21.6], [1.85, 9.8, 21.67], [2.8, 7.1, 21.67], [5.26, 4.99, 23.02], [1.55, 8.18, 23.33], [2.44, 5.46, 23.11], [3.42, 2.76, 23.17], [-1.25, 8.77, 23.11], [-0.32, 5.97, 23.08], [0.57, 3.22, 23.02], [-3.07, 6.56, 23.03], [-2.21, 3.84, 23.08], [8.09, 4.4, 23.07], [-5.94, 7.06, 23.11], [4.4, 7.66, 23.07], [1.67, 10.32, 25.23], [-2.22, 3.85, 25.54], [-4.14, 7.26, 25.21], [1.7, 3.81, 25.21], [-0.37, 7.23, 25.24], [5.19, 3.73, 25.2], [3.33, 7.01, 25.23], [7.32, 3.99, 0.1], [-3.95, 4.06, 0.1], [1.69, 0.74, 0.13], [-0.13, 4.01, 0.1], [-2.02, 7.27, 0.14], [3.58, 4.04, 0.13], [1.71, 7.27, 0.1], [1.73, 7.23, 2.33], [7.36, 3.99, 2.32], [-3.9, 3.98, 2.32], [1.69, 0.7, 2.36], [-0.16, 3.97, 2.33], [-1.99, 7.22, 2.36], [3.6, 4.01, 2.36], [3.64, 6.09, 5.39], [1.75, 9.34, 5.38], [-2.02, 2.84, 5.4], [-3.88, 6.1, 5.38], [1.75, 2.83, 5.39], [-0.12, 6.08, 5.39], [5.52, 2.84, 5.39], [5.53, 4.97, 8.52], [3.71, 8.17, 8.42], [-0.16, 1.68, 8.41], [-2.0, 4.98, 8.48], [3.68, 1.74, 8.44], [1.79, 4.94, 8.43], [-0.11, 8.18, 8.41], [7.3, 3.69, 11.71], [-3.75, 3.8, 11.82], [-5.73, 7.09, 11.27], [-0.07, 3.74, 11.44], [-0.18, 7.82, 12.52], [3.64, 3.88, 11.75], [1.93, 7.12, 11.54], [5.32, 4.95, 14.18], [1.55, 8.16, 14.45], [2.46, 5.5, 14.36], [3.42, 2.8, 14.33], [-1.29, 8.76, 14.5], [-0.41, 6.07, 14.55], [0.55, 3.37, 14.33], [-3.17, 6.61, 14.52], [-2.24, 3.9, 14.36], [8.12, 4.38, 14.36], [-5.97, 7.12, 14.27], [4.36, 7.64, 14.34], [3.74, 4.41, 15.78], [-0.02, 7.68, 15.93], [0.91, 4.95, 15.87], [1.84, 2.25, 15.78], [-2.86, 8.22, 15.91], [-1.94, 5.49, 15.93], [-0.98, 2.78, 15.81], [-4.75, 6.02, 15.84], [5.61, 6.57, 15.78], [6.56, 3.89, 15.84], [1.86, 9.82, 15.83], [2.79, 7.09, 15.86], [5.3, 4.95, 17.24], [1.55, 8.2, 17.32], [2.48, 5.48, 17.28], [3.41, 2.78, 17.27], [-1.28, 8.75, 17.33], [-0.34, 6.03, 17.34], [0.6, 3.31, 17.27], [-3.17, 6.58, 17.33], [-2.22, 3.85, 17.28], [8.12, 4.4, 17.27], [-5.98, 7.12, 17.27], [4.35, 7.65, 17.27], [3.73, 4.4, 18.72], [-0.02, 7.66, 18.77], [0.92, 4.93, 18.74], [1.86, 2.22, 18.72], [-2.85, 8.2, 18.75], [-1.91, 5.47, 18.75], [-0.97, 2.76, 18.72], [-4.74, 6.02, 18.73], [5.61, 6.56, 18.71], [6.55, 3.86, 18.73], [1.86, 9.82, 18.74], [2.8, 7.11, 18.75], [5.3, 4.93, 20.16], [1.55, 8.19, 20.25], [2.49, 5.48, 20.19], [3.42, 2.76, 20.19], [-1.27, 8.73, 20.21], [-0.32, 6.02, 20.2], [0.61, 3.3, 20.16], [-3.16, 6.56, 20.18], [-2.22, 3.84, 20.16], [8.12, 4.38, 20.18], [-5.98, 7.1, 20.19], [4.36, 7.65, 20.18], [-5.79, 5.07, 1.57], [-0.16, 1.81, 1.55], [-2.02, 5.07, 1.56], [3.61, 1.8, 1.78], [1.71, 5.07, 1.57], [-0.15, 8.33, 1.58], [5.48, 5.08, 1.56], [1.7, 9.39, 3.11], [-2.03, 2.89, 3.11], [-3.9, 6.13, 3.11], [1.72, 2.89, 3.12], [-0.13, 6.12, 3.11], [5.5, 2.9, 3.12], [3.62, 6.17, 3.11], [-3.89, 3.93, 4.62], [-5.77, 7.18, 4.64], [-0.14, 3.92, 4.63], [-2.0, 7.18, 4.65], [3.63, 3.92, 4.65], [1.75, 7.18, 4.63], [7.38, 3.94, 4.63], [3.64, 8.26, 6.12], [-0.14, 1.75, 6.12], [-2.0, 5.0, 6.16], [3.64, 1.75, 6.14], [1.76, 4.99, 6.14], [-0.12, 8.25, 6.12], [5.52, 5.0, 6.18], [-2.01, 2.82, 7.68], [-3.87, 6.06, 7.65], [1.75, 2.78, 7.66], [-0.09, 6.01, 7.66], [5.55, 2.83, 7.65], [3.67, 6.02, 7.66], [1.79, 9.27, 7.65], [-3.84, 3.85, 9.3], [-5.76, 7.12, 9.06], [-0.1, 3.85, 9.16], [-2.0, 7.14, 9.07], [3.67, 3.87, 9.25], [1.85, 7.08, 9.17], [7.39, 3.87, 9.22], [-0.14, 1.6, 10.66], [-1.94, 4.81, 10.71], [3.64, 1.71, 10.68], [1.85, 4.86, 10.64], [0.12, 8.24, 10.5], [5.55, 4.9, 10.79], [3.73, 8.15, 10.66], [-1.86, 2.58, 12.19], [-4.24, 5.98, 12.35], [1.78, 2.6, 12.21], [0.52, 5.63, 12.37], [5.35, 2.56, 12.17], [3.75, 6.06, 12.15], [1.88, 9.39, 12.23], [-1.89, 6.52, 12.3]], "top_of_the_easiest_route_A": [[-0.28, 9.35, 25.7], [5.3, 6.03, 25.63], [-5.94, 5.94, 25.7], [-0.35, 2.76, 25.63], [-2.2, 6.02, 25.65], [3.42, 2.76, 26.13], [1.46, 6.03, 25.7], [3.73, 4.38, 21.62], [-0.01, 7.63, 21.68], [0.94, 4.9, 21.61], [1.87, 2.2, 21.62], [-2.83, 8.19, 21.63], [-1.88, 5.46, 21.58], [-0.97, 2.74, 21.58], [-4.71, 6.03, 21.6], [5.61, 6.57, 21.57], [6.53, 3.84, 21.6], [1.85, 9.8, 21.67], [2.8, 7.1, 21.67], [5.26, 4.99, 23.02], [1.55, 8.18, 23.33], [2.44, 5.46, 23.11], [3.42, 2.76, 23.17], [-1.25, 8.77, 23.11], [-0.32, 5.97, 23.08], [0.57, 3.22, 23.02], [-3.07, 6.56, 23.03], [-2.21, 3.84, 23.08], [8.09, 4.4, 23.07], [-5.94, 7.06, 23.11], [4.4, 7.66, 23.07], [1.67, 10.32, 25.23], [-2.22, 3.85, 25.54], [-4.14, 7.26, 25.21], [1.7, 3.81, 25.21], [-0.37, 7.23, 25.24], [5.19, 3.73, 25.2], [3.33, 7.01, 25.23], [7.32, 3.99, 0.1], [-3.95, 4.06, 0.1], [1.69, 0.74, 0.13], [-0.13, 4.01, 0.1], [-2.02, 7.27, 0.14], [3.58, 4.04, 0.13], [1.71, 7.27, 0.1], [1.68, 7.19, 2.32], [7.32, 3.95, 2.32], [-3.94, 3.95, 2.31], [1.64, 0.66, 2.37], [-0.19, 3.93, 2.32], [-2.04, 7.18, 2.37], [3.57, 3.96, 2.35], [3.56, 6.01, 5.33], [1.64, 9.25, 5.41], [-2.09, 2.77, 5.38], [-3.99, 6.0, 5.41], [1.66, 2.73, 5.38], [-0.24, 6.01, 5.4], [5.44, 2.74, 5.41], [5.42, 4.85, 8.42], [3.48, 8.04, 8.46], [-0.29, 1.58, 8.47], [-2.18, 4.83, 8.52], [3.58, 1.53, 8.44], [1.59, 4.74, 8.22], [-0.2, 8.09, 8.59], [7.07, 3.74, 11.85], [-4.1, 3.56, 11.88], [-5.96, 6.94, 11.3], [-0.24, 3.88, 11.55], [-2.1, 6.84, 11.88], [3.38, 3.5, 11.11], [1.53, 7.51, 10.69], [5.39, 4.99, 14.34], [1.57, 8.22, 14.54], [2.46, 5.52, 14.53], [3.43, 2.88, 14.29], [-1.21, 8.76, 14.36], [-0.33, 6.08, 14.38], [0.57, 3.37, 14.36], [-3.1, 6.66, 14.42], [-2.21, 3.93, 14.36], [8.14, 4.41, 14.38], [-5.95, 7.14, 14.25], [4.41, 7.66, 14.41], [3.77, 4.42, 15.84], [-0.01, 7.67, 15.9], [0.91, 4.96, 15.89], [1.87, 2.26, 15.78], [-2.82, 8.26, 15.83], [-1.9, 5.53, 15.87], [-0.97, 2.8, 15.83], [-4.7, 6.06, 15.82], [5.64, 6.6, 15.85], [6.59, 3.88, 15.84], [1.88, 9.87, 15.87], [2.82, 7.13, 15.93], [5.32, 4.96, 17.27], [1.56, 8.22, 17.34], [2.5, 5.5, 17.33], [3.44, 2.79, 17.26], [-1.26, 8.76, 17.29], [-0.33, 6.04, 17.31], [0.61, 3.33, 17.27], [-3.15, 6.6, 17.28], [-2.2, 3.88, 17.28], [8.14, 4.42, 17.28], [-5.96, 7.14, 17.26], [4.38, 7.68, 17.3], [3.75, 4.4, 18.74], [-0.01, 7.66, 18.76], [0.92, 4.94, 18.74], [1.87, 2.23, 18.72], [-2.83, 8.21, 18.73], [-1.89, 5.49, 18.73], [-0.95, 2.78, 18.73], [-4.71, 6.04, 18.73], [5.62, 6.58, 18.73], [6.56, 3.86, 18.73], [1.87, 9.83, 18.75], [2.81, 7.12, 18.77], [5.3, 4.94, 20.16], [1.55, 8.19, 20.25], [2.49, 5.48, 20.2], [3.43, 2.77, 20.19], [-1.27, 8.73, 20.2], [-0.32, 6.02, 20.2], [0.61, 3.3, 20.17], [-3.15, 6.57, 20.17], [-2.21, 3.85, 20.16], [8.12, 4.39, 20.18], [-5.97, 7.11, 20.19], [4.37, 7.66, 20.19], [-5.83, 5.03, 1.57], [-0.2, 1.77, 1.55], [-2.05, 5.04, 1.56], [3.56, 1.75, 1.78], [1.68, 5.04, 1.57], [-0.18, 8.3, 1.57], [5.45, 5.05, 1.56], [1.65, 9.34, 3.12], [-2.07, 2.85, 3.1], [-3.96, 6.08, 3.13], [1.67, 2.84, 3.11], [-0.18, 6.08, 3.11], [5.46, 2.85, 3.13], [3.57, 6.13, 3.07], [-3.96, 3.86, 4.61], [-5.87, 7.08, 4.65], [-0.22, 3.85, 4.61], [-2.11, 7.09, 4.65], [3.56, 3.82, 4.64], [1.66, 7.11, 4.62], [7.31, 3.85, 4.63], [3.53, 8.15, 6.13], [-0.24, 1.66, 6.14], [-2.13, 4.9, 6.17], [3.55, 1.65, 6.14], [1.67, 4.92, 5.99], [-0.22, 8.16, 6.2], [5.44, 4.91, 6.11], [-2.12, 2.7, 7.66], [-4.02, 5.89, 7.67], [1.64, 2.56, 7.65], [-0.34, 5.9, 7.66], [5.45, 2.66, 7.68], [3.57, 5.88, 7.57], [1.63, 9.22, 7.66], [-4.0, 3.69, 9.28], [-5.89, 7.0, 9.08], [-0.26, 3.76, 9.19], [-2.11, 6.97, 9.3], [3.51, 3.75, 8.94], [1.64, 6.82, 8.71], [7.26, 3.78, 9.27], [-0.29, 1.64, 10.72], [-2.2, 4.79, 10.8], [3.53, 1.32, 10.7], [1.63, 4.81, 10.49], [-0.55, 8.22, 10.81], [5.36, 4.77, 10.67], [3.73, 8.05, 10.69], [-2.02, 2.62, 12.21], [-4.21, 5.87, 12.3], [1.63, 2.52, 12.17], [0.11, 6.12, 11.9], [5.08, 2.65, 12.18], [2.44, 7.04, 12.54], [1.6, 9.41, 12.3], [3.72, 5.13, 12.42]]}, "notes_on_the_results": {"doubts": ["For the Si interstitial, at the interface: in this narrow cell it can travel through its periodic image, by a closed row of displaced atoms or by leaving a part of itself behind, which is no lone defect's route. Such forms, and the hops whose proposed paths do so, were set aside. ", "For the Si interstitial, at the interface: at its highest point in either direction the two sides have sheared by 0.4 Å, which one defect couldn't do to a wide interface, so that barrier may depend on the cell's width.", "For the Si interstitial, in the perfect crystal: its lowest form has an atom on another element's site, and might come apart."]}, "run_times": ["search for forms and paths on the learned potential PET-MAD, 2 runs (190 atoms): 3,102 to 10,017 s each on 16 vCPUs (AMD EPYC, Intel Xeon).", "r²SCAN relaxations of forms, paths and saddles in the DFT code, 22 runs (97 to 190 atoms): 170 to 6,098 s each on 8 vCPUs (AMD EPYC, AMD EPYC 9755, Intel Xeon).", "r²SCAN relaxations of forms, paths and saddles in the DFT code, in which at least one calculation stopped for want of memory, 17 runs: 631 to 4,225 s each on 8 vCPUs (AMD EPYC, AMD EPYC 9755, Intel Xeon).", "r²SCAN relaxations of forms, paths and saddles in the DFT code, 17 runs (190 atoms): 451 to 14,132 s each on 16 vCPUs (AMD EPYC, AMD EPYC 9755, Intel Xeon, Intel Xeon 6975P-C, Intel Xeon Platinum 8175M, Intel Xeon Platinum 8488C).", "search for forms and paths on the learned potential PET-MAD, 14 runs (97 to 190 atoms): 2 to 1,426 s each on 8 vCPUs (AMD EPYC, Intel Xeon).", "r²SCAN single point, with a search for lower electronic states, in the DFT code, 9 runs (190 atoms): 1,137 to 2,660 s each on 16 vCPUs (AMD EPYC, AMD EPYC 9755, Intel Xeon, Intel Xeon 6975P-C).", "r²SCAN single point, with a search for lower electronic states, in the DFT code, 9 runs (190 to 325 atoms): 68 to 93 s each on one H100.", "PBEsol stresses of the perfect crystal, for its lattice, in the DFT code (3 atoms): 6 s on 16 vCPUs (AMD EPYC).", "PBEsol single point, with a search for lower electronic states, in the DFT code, 3 runs (190 atoms): 32 to 42 s each on one H100.", "RPBE stresses of the perfect crystal, for its lattice, in the DFT code (3 atoms): 6 s on 16 vCPUs (AMD EPYC).", "RPBE single point, with a search for lower electronic states, in the DFT code, 3 runs (190 atoms): 37 to 41 s each on one H100.", "r²SCAN single point, with a search for lower electronic states, in the DFT code (189 atoms): 73 s on one H200.", "PBEsol single point, with a search for lower electronic states, in the DFT code (189 atoms): 31 s on one H200.", "RPBE single point, with a search for lower electronic states, in the DFT code (189 atoms): 32 s on one H200.", "r²SCAN single point, with a search for lower electronic states, in the DFT code, 6 runs (96 to 97 atoms): 333 to 702 s each on 8 vCPUs (AMD EPYC).", "PBEsol single point, with a search for lower electronic states, in the DFT code, 3 runs (96 to 97 atoms): 216 to 219 s each on 8 vCPUs (AMD EPYC).", "RPBE single point, with a search for lower electronic states, in the DFT code, 3 runs (96 to 97 atoms): 174 to 237 s each on 8 vCPUs (AMD EPYC).", "r²SCAN relaxation (97 atoms): 82 s on 8 vCPUs (AMD EPYC).", "r²SCAN relaxation (325 atoms): 16 s on one H100."]}